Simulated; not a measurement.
{"formula": "Hf2Rh9Sn", "space_group": "P4/mmm", "property": "plasma frequency and Fermi velocity", "method": {"name": "r²SCAN", "program": "The DFT code and BoltzTraP2 26.3.1", "known_error": "In our tests on 28 metals, its plasma frequencies missed the measured ones by 13% in the median and were mostly too high, most of all in the magnets Fe and FeSn, at 1.7 and 2.6 times the measured."}, "notes": ["BoltzTraP2 interpolated the bands from 1800 irreducible k-points. The sums over the Fermi surface are at 300 K, without spin–orbit coupling. The plasma frequency is Drude's, unscreened. All electrons are taken to have one mean free path λ, which isn't calculated. Correlations that make electrons heavier are left out."], "values": {"plasma_frequency_eV": 4.63, "rms_fermi_velocity_1e5_m_per_s": 4.16, "resistivity_times_mean_free_path_1e-16_ohm_m2": 10.2, "lowest_plasma_frequency_eV": 3.8, "highest_plasma_frequency_eV": 4.99, "resistivity_times_mean_free_path_along_best_axis_1e-16_ohm_m2": 8.89, "resistivity_times_mean_free_path_along_worst_axis_1e-16_ohm_m2": 14.7}, "structure": {"cell": {"a": 3.924, "c": 11.734}, "sites": [["Hf", "2g", 0, 0, 0.3326], ["Rh", "1c", 0.5, 0.5, 0], ["Rh", "2e", 0, 0.5, 0.5], ["Rh", "2h", 0.5, 0.5, 0.3342], ["Rh", "4i", 0, 0.5, 0.1676], ["Sn", "1a", 0, 0, 0]], "relaxed_in": "r²SCAN", "starting_structure": "a guess, made by putting other elements into another crystal's structure, and relaxing or resizing it with learned potentials"}, "ground_state": {"method": "r²SCAN", "program": "dft", "energy_above_hull_meV_per_atom": 2, "magnetic_order": "none"}, "notes_on_the_results": {"notes": ["The plasma frequency is 4.99 eV in the ab plane and 3.80 along c, with a root mean square of 4.63. On their own k-mesh, these sums have 0.71 states per eV and atom at the Fermi level.", "The resistivity times λ is 8.89 × 10⁻¹⁶ Ω m² in the ab plane and 14.7 along c, with a harmonic mean of 10.2."]}, "run_times": {"this_property": ["r²SCAN single point with band energies (12 atoms, 256 k-points, bands at 56 k-points): 38 s on 4 vCPUs (Intel Xeon).", "r²SCAN single point with band energies, 10 runs (12 atoms, 256 k-points): from 15 s to 40 s (both of those: bands at 320 k-points) on 16 vCPUs, summing to 5.2 min.", "BoltzTraP2, band interpolation and Boltzmann transport, 5 runs (12 atoms, 15 bands): from 5 s (56 irreducible k-points) to 25 s (1,800 irreducible k-points) on 4 vCPUs, summing to 50 s.", "Together these used 89 vCPU-minutes."]}}